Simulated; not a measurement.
{"formula": "KCa2AtO6", "space_group": "R3", "property": "effective masses", "method": {"name": "r²SCAN without spin–orbit coupling or phonons, as the bare bands' conductivity masses, averaged over each edge's carriers at 300 K", "program": "The DFT code and BoltzTraP2 26.3.1"}, "notes": ["A carrier's mass is the harmonic mean over directions.", "The distance to the next band is the least at one k-point, among the states within 0.1 eV of the edge.", "A density-of-states mass gives the effective density of states at 300 K, and can lie under the conductivity mass where a band isn't parabolic.", "Spin–orbit coupling on its heavy atoms can change the masses markedly.", "Coordinates of k are in the reciprocal axes of the conventional cell.", "The remaining notes are on the crystal's structure and ground state.", "Nearly all the compounds of At from which the hull is built are copies of like elements' compounds, so a missing competing phase is likelier than usual.", "Spin–orbit coupling, left out unless a result names it, is strong in At. In our r²SCAN tests it raised four astatides' formation energies by 0.2 eV per At atom, lowered KAtF₄'s by as much, and narrowed the astatides' gaps by up to 0.9 eV.", "The gap in r²SCAN is typically 20 to 30% too narrow, by our tests."], "caution": "Some of these results are doubtful; see the notes after them.", "values": {"electron_mass_mₑ": 1.1, "electron_masses_by_direction_mₑ": {"in the ab plane": 1.1, "along c": 1.1}, "electron_density_of_states_mass_mₑ": 1.0, "effective_density_of_conduction_states_at_300_K_per_cm3": 2.6e+19, "conduction_bottom_at": "Γ", "distance_to_the_next_conduction_band_eV": 4.59, "hole_mass_mₑ": 13, "hole_masses_by_direction_mₑ": {"in the ab plane": 12, "along c": 15}, "hole_density_of_states_mass_mₑ": 8.7, "effective_density_of_valence_states_at_300_K_per_cm3": 6.4e+20, "valence_top_at": "zone-boundary point k = (0, 0, 1.5)", "distance_to_the_next_valence_band_eV": 0.03}, "structure": {"cell": {"a": 5.893, "c": 15.731}, "sites": [["K", "3a", 0, 0, 0], ["Ca", "3a", 0, 0, 0.2135], ["Ca", "3a", 0, 0, 0.7288], ["At", "3a", 0, 0, 0.526], ["O", "9b", 0.0474, 0.3726, 0.1257], ["O", "9b", 0.0912, 0.7035, 0.2731]], "relaxed_in": "r²SCAN", "starting_structure": "a guess, made by putting other elements into another crystal's structure, with its cell estimated from like compounds, by learned potentials and a fit to DFT's volumes"}, "ground_state": {"method": "r²SCAN", "program": "dft", "energy_above_hull_meV_per_atom": 39, "magnetic_order": "none"}, "notes_on_the_results": {"notes": ["The gap of these bands, 1.76 eV, is well under HSE06's with spin–orbit coupling, 2.95, so their edges may be other states than the real ones, or have other shapes."], "on_the_method": {"known_error": "We have no test on bands as narrow as its holes', whose masses depend strongly on the functional, and whose real carriers often hop as small polarons."}}, "run_times": {"this_property": ["r²SCAN single point with band energies, 2 runs (10 atoms, 4×4×4 k-mesh): 8 s (bands at 38 k-points) and 15 s (bands at 60 k-points) on 4 vCPUs (AMD EPYC).", "r²SCAN single point with band energies, 3 runs (10 atoms, 4×4×4 k-mesh): from 12 s to 22 s (both of those: bands at 320 k-points) on 16 vCPUs, summing to 51 s.", "BoltzTraP2, band interpolation and Boltzmann transport (10 atoms, 4 bands, 235 irreducible k-points): 7 s on 4 vCPUs (AMD EPYC).", "Together these used 16 vCPU-minutes."]}}